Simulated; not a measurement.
{"title": "Electromigration barriers: the divacancy in Al2Lu", "crystal": {"formula": "Al2Lu", "structure": "C15", "space group": "Fd-3m (227)", "r²SCAN conventional cell's edges in Å, and its angles": [7.704, 7.704, 7.704, 90.0, 90.0, 90.0]}, "method": "Plane-wave PAW DFT in our DFT code, in a periodic cell of 96 sites, at the perfect crystal's lattice at 0 K, with no spin–orbit coupling or zero-point energy. The learned potential PET-MAD proposed the starting structures, and gives none of the values. Structures and vibrations are r²SCAN's, without spin, with 0.25 eV of Gaussian smearing and k-points about 0.24 Å⁻¹ apart. Energies are single points on an interpolated mesh that is three times as fine, extrapolated from 0.15 eV of smearing to none, each with a search for lower electronic and magnetic states at 0.41 Å⁻¹. PBEsol and RPBE take those structures, scaled to their own volumes of the crystal. The smooth cutoff's middle is 360 eV in r²SCAN and 360 eV in the others. Each energy is corrected to zero pressure, by r²SCAN's stress and bulk modulus. The vibrations of form 2 and the saddle of hop 1 were run separately, in 11 minutes on an H100, and aren't among its listed runs.", "lab_check": "This method missed its lab check. The main method differed from the measured values of 12 energies of vacancies' formation and migration by 12% on average; 5 elements' activation energies of self-diffusion by 3% on average; 5 elements' diffusion coefficients at high temperatures by a factor of 6.9 on average (all too low); 7 tracers' activation energies in compounds by 27% on average (5 too high); and 4 tracers' diffusion coefficients in compounds by a factor of 110 on average (all too low). Those are in Al, Co, Cu, Mo, MoSi2, Ni2Si, Ni3Al, NiAl, TiAl and W, and we found no firm value for Ru, Rh or Ir. Only the compounds' tracers were outside our limits. Compounds were taken as exactly stoichiometric, though a slight excess of one element can move their energies by more than these misses.", "our_tests": "In r²SCAN, in five or six crystals of high symmetry, cells of over twice the size moved 24 single defects' formation energies by 2% on average (0.13 eV at most), and 10 vacancies' barriers by 2% (0.08 eV). One of those cells' 9 searches for an interstitial missed its lowest form, by 0.2 eV. Denser k-points moved such energies by under 1% on average, and prefactors by up to threefold. A second search, on another potential, repeated 20 of 20 defects' barriers, and VASP's single points differed on 13 by under 1% on average (0.04 eV at most). A search can still miss a lower form or route. ", "about": "As this defect travels it carries 1 Al atom the other way and 1 Lu atom the other way. A migration barrier is the highest saddle of the lowest route found on which the defect advances without end, over the lowest form that has the same atoms, which needn't lie on that route. How much it carries depends on its number too, so the activation energy adds its formation energy, with atoms taken from or given to the bulk. That is an effective energy at 300 °C, with the chemical potentials that the bulk's single defects set at the exact composition. Rates are from classical harmonic transition-state theory, with the forms in equilibrium with each other, and are poor for barriers under about 0.15 eV. All methods use r²SCAN's vibrations of all the free atoms, in which any mode under 1.0 THz counts as that, but for a saddle's unstable one. Diffusion is that of a walk on the listed hops. A hop with no prefactor of its own takes that of r²SCAN's limiting one, and a form with no vibrations of its own takes the entropy of r²SCAN's lowest. The walk's count of parallel paths can be threefold off. The temperatures stand for a working chip, an accelerated test and the hottest step in making its wiring, at zero pressure. The current's force isn't calculated here. Lengths are in Å, volumes in Å³, charges in e and moments in μB. Bader charges are rough, and are left out where the program found their basins unstable.", "search": {"about": "The potential tried hops of near atoms of either element into an empty site, and of two in a chain where one alone fell back. The defect had to stay within about 5 Å across, with at most three further misplaced atoms or empty sites. It sought no saddle over 7 eV. r²SCAN screened the likely hops by single points, and refined the lowest routes by climbing-image elastic bands.", "on the potential": {"forms": 46, "elastic bands": 208}, "in r²SCAN": {"single points": 21, "relaxations": 3, "elastic bands": 3}}, "effective formation energy of its lowest form, eV": {"r²SCAN": 3.36, "PBEsol": 3.4, "RPBE": 2.97, "spread": "0.43 eV, or 13% of their mean size"}, "binding energy of form 1 against its parts far apart (Al vacancy and Lu vacancy), in eV, positive if bound": {"r²SCAN": 0.25, "PBEsol": 0.21, "RPBE": 0.2}, "supercell": [[7.7037, 7.7037, 7.7037], [-7.7037, 7.7037, 7.7037], [7.7037, -7.7037, 7.7037]], "perfect crystal, in r²SCAN": {"Al": {"mean Bader charge": -0.65, "mean Bader volume": 20.22}, "Lu": {"mean Bader charge": 1.3, "mean Bader volume": 16.65}}, "forms, with energies over each method's lowest": [{"form": 1, "energy, eV": {"r²SCAN": 0.0, "PBEsol": 0.0, "RPBE": 0.0}, "in r²SCAN": {"parts": [{"part": "Al vacancy", "neighbours": {"Al": "2 at 2.64, 1 at 2.68, 2 at 2.70, 1 at 2.80", "Lu": "2 at 3.14, 3 at 3.23"}, "neighbours in the perfect cell": {"Al": "6 at 2.72", "Lu": "6 at 3.19"}, "neighbours' mean Bader charges": {"Al": -0.69, "Lu": 1.3}}, {"part": "Lu vacancy", "neighbours": {"Lu": "1 at 3.14, 1 at 3.18, 2 at 3.20", "Al": "2 at 3.22, 8 at 3.24, 1 at 3.30"}, "neighbours in the perfect cell": {"Al": "12 at 3.19", "Lu": "4 at 3.34"}, "neighbours' mean Bader charges": {"Lu": 1.35, "Al": -0.67}}], "the parts' distances from each other": [3.19], "structure": {"elements, in order": "Al63Lu31", "positions": [[10.6238, -2.8537, 10.623], [2.8843, 2.9331, 4.7908], [-2.9116, 10.6371, 10.588], [8.6877, 4.8422, 8.6879], [6.7919, 4.8938, 6.7922], [6.7646, 2.9119, 8.6964], [0.9925, 10.6156, 14.4681], [8.6667, 0.9657, 12.5091], [6.7394, 0.9628, 10.5791], [6.7346, -0.9593, 12.5122], [8.658, -0.943, 10.5718], [4.8187, -2.8812, 4.819], [2.9045, -2.8622, 2.9046], [10.5867, 2.8969, 12.5166], [-2.8906, 2.8971, 10.5865], [8.6747, -2.8758, 8.6745], [6.7459, -2.8815, 6.7462], [6.7429, -4.8104, 8.6691], [0.9654, 2.8933, 14.4465], [4.8252, 8.6351, 8.6439], [10.5863, 0.9509, 14.4391], [2.8958, 6.7205, 8.6472], [4.7978, 6.6756, 6.6848], [4.8153, 4.8146, 12.5098], [2.8987, 4.7979, 10.5714], [2.8816, 2.8821, 12.5117], [4.8122, 2.8842, 10.5855], [0.9887, 0.9843, 4.8059], [-0.9562, 0.9635, 2.8865], [6.7518, 6.7439, 12.5146], [0.988, -0.943, 2.9044], [8.6514, 4.801, 16.3907], [6.7453, 4.8198, 14.4465], [6.7432, 2.8911, 16.3836], [8.669, 2.8878, 14.4514], [4.7864, 0.9402, 8.7033], [2.8537, 0.9409, 6.7711], [2.8682, -0.9831, 8.6876], [4.7877, -1.0094, 6.7747], [0.9999, 8.6433, 12.4897], [-0.9331, 8.6445, 10.5579], [-0.9295, 6.6942, 12.4923], [0.9837, 6.7205, 10.5716], [-2.8975, 4.8146, 4.8152], [2.8675, -2.9061, 10.6023], [2.8819, 10.5877, 12.5157], [-2.8957, 2.882, 2.8814], [4.8058, 8.6695, 16.3702], [2.8755, 8.6664, 14.4431], [2.8684, 6.7606, 16.3615], [4.8088, 6.7445, 14.4382], [0.9835, 4.8011, 8.651], [-0.9608, 4.82, 6.7451], [-0.9559, 2.8881, 8.6686], [0.9765, 2.8915, 6.7427], [0.9404, 0.9314, 12.5289], [-0.9678, 0.9513, 10.5862], [6.6855, 6.6752, 20.205], [0.9439, -0.9828, 10.5991], [-2.8976, 8.6878, 8.6924], [2.8866, 0.9635, 14.4512], [-4.7993, 6.7607, 8.6915], [-2.8926, 6.7438, 6.7518], [0.0179, 0.03, 0.0181], [1.933, 1.9319, 1.9328], [3.9605, 0.1233, 3.9608], [3.8458, -3.8746, 7.7093], [5.7736, -1.9176, 9.6223], [7.6114, 0.0926, 7.6114], [9.612, 1.9339, 9.6121], [11.5395, 0.0366, 11.5385], [5.7719, -5.7975, 5.7717], [-0.0037, 3.8657, 3.8475], [1.8938, 5.7828, 5.781], [-0.0133, -0.0015, 7.7046], [1.9344, 1.9168, 9.6209], [3.9275, 3.7621, 7.6406], [5.7753, 5.7609, 9.6039], [3.8391, -0.0143, 11.5756], [5.7716, 1.9305, 13.4808], [7.7094, 3.866, 11.5717], [1.944, -1.9104, 5.778], [-3.8358, 3.8661, 7.7094], [-1.926, 5.7936, 9.6481], [0.0012, 7.7016, 7.6898], [1.9174, 9.6202, 9.638], [0.0056, 3.8294, 11.5494], [1.9187, 5.7859, 13.4772], [3.8723, 7.6893, 11.5427], [-1.9266, 1.9307, 5.7716], [3.848, 3.8656, 15.4037], [5.7813, 5.7826, 17.3008], [-0.0632, 11.4649, 11.6316], [-5.8033, 5.7607, 5.7753]]}}}, {"form": 2, "energy, eV": {"r²SCAN": 0.14, "PBEsol": 0.11, "RPBE": 0.1}, "in r²SCAN": {"parts": ["Al vacancy", "Lu vacancy"], "the parts' distances from each other": [5.0], "its vibrations' entropy over form 1's, with thermal expansion, in k": 0.5, "its share of these defects at 300 °C": 0.09}}, {"form": 3, "energy, eV": {"r²SCAN": 0.18, "PBEsol": 0.14, "RPBE": 0.14}, "in r²SCAN": {"parts": ["Al vacancy", "Lu vacancy"], "the parts' distances from each other": [5.0]}}], "hops, with energies likewise": [{"hop": 1, "from form": 1, "to form": 1, "moves": ["Lu goes 3.07 Å along about ⟨-111⟩, from Lu's site to Lu's site"], "saddle, eV": {"r²SCAN": 0.74, "PBEsol": 0.7, "RPBE": 0.61}, "r²SCAN Vineyard prefactor from form 1, THz": 2.8}, {"hop": 2, "from form": 2, "to form": 1, "moves": ["Al goes 2.54 Å along about ⟨110⟩, from Al's site to Al's site"], "saddle, eV": {"r²SCAN": 0.82, "PBEsol": 0.68, "RPBE": 0.67}, "r²SCAN Vineyard prefactor from form 1, THz": 8.7}, {"hop": 3, "from form": 1, "to form": 3, "moves": ["Al goes 2.55 Å along about ⟨101⟩, from Al's site to Al's site"], "saddle, eV": {"r²SCAN": 0.81, "PBEsol": 0.67, "RPBE": 0.67}, "r²SCAN Vineyard prefactor from form 1, THz": 9.8}], "directions": {"in any direction": {"the hops in one period of r²SCAN's route, each in some orientation and sense": [3, 3, 1, 3, 3, 1], "limiting hop": {"r²SCAN": 3, "PBEsol": 1, "RPBE": 3}, "migration barrier, eV": {"r²SCAN": 0.81, "PBEsol": 0.7, "RPBE": 0.67, "spread": "0.14 eV, or 19% of their mean size"}, "activation energy, with its formation, eV": {"r²SCAN": 4.17, "PBEsol": 4.1, "RPBE": 3.64, "spread": "0.53 eV, or 13% of their mean size"}, "r²SCAN migration volume": 1.9, "rates": {"r²SCAN unstable mode, i THz": 4.0, "r²SCAN Vineyard prefactor from form 1, in the fixed cell, THz": 9.8, "prefactor with thermal expansion, as used, THz": 15.0, "prefactor in a method with another limiting hop or lowest form, from r²SCAN's vibrations of those, with thermal expansion, as used, THz": {"PBEsol": 3.8}, "log10 of the passages over one such saddle each way, per second, over the number of defects in the lowest form": {"100 °C": {"r²SCAN": 2.2, "PBEsol": 3.1, "RPBE": 4.1, "spread": 1.9}, "300 °C": {"r²SCAN": 6.1, "PBEsol": 6.4, "RPBE": 7.3, "spread": 1.2}, "400 °C": {"r²SCAN": 7.1, "PBEsol": 7.4, "RPBE": 8.1, "spread": 1.0}}}, "log10 of the defect's own diffusion coefficient at 300 °C, in cm²/s": {"r²SCAN": -9.9, "PBEsol": -9.2, "RPBE": -8.8}, "limiting saddle, in r²SCAN": {"moving atoms": [{"element": "Al", "off the straight line": 0.22, "neighbours": {"Al": "2 at 2.60", "Lu": "1 at 2.80, 2 at 2.92"}}], "structure": {"elements, in order": "Al63Lu31", "positions": [[11.5507, -2.6105, 11.5507], [2.8395, 2.8838, 4.7682], [-2.9354, 10.5874, 10.5431], [8.6783, 4.8366, 8.6783], [6.777, 4.8991, 6.777], [6.7612, 2.9075, 8.6905], [0.9869, 10.6112, 14.4649], [8.6612, 0.9786, 12.5211], [6.7676, 0.9361, 10.569], [6.7423, -0.9629, 12.5182], [8.7522, -1.0007, 10.6386], [4.8248, -2.8708, 4.8248], [2.8998, -2.8571, 2.8997], [10.582, 2.9287, 12.5277], [-2.8796, 2.9287, 10.582], [8.7121, -2.8849, 8.7121], [6.7713, -2.873, 6.7713], [6.7469, -4.8176, 8.6739], [0.9703, 2.8861, 14.4505], [4.8237, 8.6327, 8.6424], [10.581, 0.97, 14.4492], [2.8929, 6.7243, 8.6472], [4.7541, 6.677, 6.6392], [4.8151, 4.8086, 12.5081], [2.9013, 4.7954, 10.5677], [2.8846, 2.8744, 12.5088], [4.8173, 2.8772, 10.576], [0.961, 0.9637, 4.8087], [-0.9633, 0.9583, 2.8859], [6.7422, 6.7356, 12.5091], [0.974, -0.9522, 2.8943], [8.6627, 4.8036, 16.3809], [6.7486, 4.8167, 14.4358], [6.7445, 2.8887, 16.3704], [8.6677, 2.8955, 14.4516], [4.7912, 0.9363, 8.7025], [2.8608, 0.9439, 6.7566], [2.8779, -0.9844, 8.6881], [4.7959, -1.0111, 6.7789], [0.9989, 8.6399, 12.4948], [-0.947, 8.6476, 10.5644], [-0.9248, 6.6926, 12.4995], [0.9845, 6.7192, 10.5815], [-2.8992, 4.8087, 4.8151], [2.8641, -2.9083, 10.6049], [2.8724, 10.5809, 12.5209], [-2.8985, 2.8744, 2.8845], [4.8174, 8.6823, 16.3648], [2.8654, 8.6398, 14.4712], [2.9349, 6.703, 16.4558], [4.8145, 6.7407, 14.446], [0.9736, 4.8036, 8.6627], [-0.9716, 4.8167, 6.7485], [-0.9556, 2.8955, 8.6676], [0.9631, 2.8887, 6.7445], [0.9388, 0.929, 12.5273], [-0.9581, 0.97, 10.581], [6.6392, 6.677, 20.1614], [0.9436, -0.9793, 10.5966], [-2.8949, 8.6674, 8.6646], [2.8859, 0.9583, 14.444], [-4.8093, 6.7515, 8.6777], [-2.8982, 6.7356, 6.7422], [0.0066, 0.0214, 0.0066], [1.9232, 1.8864, 1.9231], [3.9505, 0.098, 3.9504], [3.8482, -3.8683, 7.7205], [5.8011, -1.9265, 9.6323], [7.6121, 0.0913, 7.6121], [9.6094, 1.923, 9.6094], [11.5525, 0.1921, 11.5525], [5.7867, -5.7794, 5.7866], [-0.0291, 3.8432, 3.8664], [1.8466, 5.809, 5.8536], [0.0032, 0.0102, 7.6905], [1.9433, 1.9218, 9.6181], [3.9258, 3.7587, 7.5942], [5.7647, 5.7545, 9.5929], [3.8411, -0.0224, 11.5681], [5.7765, 1.9208, 13.4665], [7.7081, 3.8654, 11.563], [1.9456, -1.9091, 5.773], [-3.8443, 3.8654, 7.7081], [-1.9307, 5.7945, 9.6492], [-0.0132, 7.7139, 7.7068], [1.9145, 9.6254, 9.6469], [0.0169, 3.8353, 11.5519], [1.9287, 5.7772, 13.5047], [3.8645, 7.6813, 11.5447], [-1.9408, 1.9208, 5.7765], [3.8665, 3.8431, 15.3782], [5.8537, 5.809, 17.2539], [-0.1094, 11.4624, 11.6294], [-5.8144, 5.7545, 5.7647]]}}}}, "for reference, copper's vacancy, calculated alike": {"migration barrier, eV": {"r²SCAN": 0.81, "PBEsol": 0.82, "RPBE": 0.69}, "activation energy, with its formation, eV": {"r²SCAN": 1.96, "PBEsol": 2.07, "RPBE": 1.68}}, "run_times": ["r²SCAN relaxation of the crystal, and its stresses in each functional, in our DFT code (6 atoms): 44 s on 16 vCPUs (AMD EPYC).", "r²SCAN relaxation in our DFT code (96 atoms): 16 s on 16 vCPUs (AMD EPYC).", "r²SCAN single point, with a search for lower electronic states, in our DFT code (96 atoms): 212 s on 16 vCPUs (AMD EPYC).", "PBEsol single point, with a search for lower electronic states, in our DFT code, 7 runs (94 to 96 atoms): 10 to 12 s each on one H200.", "RPBE single point, with a search for lower electronic states, in our DFT code, 7 runs (94 to 96 atoms): 11 to 14 s each on one H200.", "r²SCAN vibrations in our DFT code, 5 runs (94 to 96 atoms): 10 to 462 s each on one H200.", "search for forms and paths on a learned potential (94 atoms): 980 s on 16 vCPUs (Intel Xeon).", "r²SCAN single points on proposed structures in our DFT code, 4 runs (94 atoms): 9 to 19 s each on one H200.", "r²SCAN relaxation in our DFT code, 3 runs (94 atoms): 9 to 10 s each on one H200.", "r²SCAN climbing-image elastic band in our DFT code, 3 runs (94 atoms): 16 to 23 s each on one H200.", "r²SCAN single point, with a search for lower electronic states, in our DFT code, 6 runs (94 atoms): 13 to 14 s each on one H200."]}